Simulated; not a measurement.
{"series": "Ordered monolayers: R–NH₂ → RNH₂*; bare GaN(10-10); 4.06 molecules per nm²", "what_changes": "the tail", "about": "These values are gathered from the members' own records, and the series may have further members that aren't given here. A pair of members is compared in the methods that have both. The methods disagree on it if two put it in opposite orders, each by more than any stated margin, and it's otherwise too close to tell if one is within that margin. Signs are counted likewise. A percentage is null where the mean size is within the margin. Agreement between methods doesn't show that they're right.", "quantities": [{"quantity": "the energy of the equation, per molecule, in eV", "methods_and_checks": ["Plane-wave PAW DFT in VASP 6.6.1, at 0 K with no vibrations. rev-vdW-DF2 relaxed the structures, and r²SCAN+rVV10, optB88-vdW and BEEF-vdW are single points on those. These calculations missed our marks against measured monolayers, as their changes of work function are off by 69 to 87%, mostly too negative, and their energies are unchecked. A second, harder search of 55 random layers found a packing over 0.1 eV lower for 3 of them, by up to 0.3 eV (16%). It moved their changes of work function, which depend strongly on the packing, by about 0.14 eV (12%) on average, and by up to 1.6 eV."], "members": [{"member": "R = phenyl", "note": "Protons moved as it relaxed. In each cell the molecules have given 2 to the face, where by the equation they give none. The values are of the relaxed structure.", "rev-vdW-DF2": -2.41, "r²SCAN+rVV10": -2.69, "optB88-vdW": -2.61, "BEEF-vdW": -1.96}, {"member": "R = octyl", "note": "Protons moved as it relaxed. In each cell the molecules have given 1 to the face, where by the equation they give none. The values are of the relaxed structure.", "rev-vdW-DF2": -2.48, "r²SCAN+rVV10": -2.66, "optB88-vdW": -2.82, "BEEF-vdW": -2.06}, {"member": "R = dodecyl", "note": "Protons moved as it relaxed. In each cell the molecules have given 1 to the face, where by the equation they give none. The values are of the relaxed structure.", "rev-vdW-DF2": -2.81, "r²SCAN+rVV10": -3.0, "optB88-vdW": -3.29, "BEEF-vdW": -2.28}, {"member": "R = octadecyl", "note": "Protons moved as it relaxed. In each cell the molecules have given 1 to the face, where by the equation they give none. The values are of the relaxed structure.", "rev-vdW-DF2": -3.31, "r²SCAN+rVV10": -3.51, "optB88-vdW": -3.99, "BEEF-vdW": -2.69}], "agreement": {"margin": 0.1, "all methods": {"on_each_member's_sign": {"agree": 4, "disagree": 0}, "on_each_pair's_order": {"agree": 5, "disagree": 0, "too_close_to_tell": 1}}, "r²SCAN+rVV10 against rev-vdW-DF2": {"on_each_member's_sign": {"agree": 4, "disagree": 0}, "on_each_pair's_order": {"agree": 5, "disagree": 0, "too_close_to_tell": 1}, "mean_difference": -0.212, "mean_absolute_difference_as_percent_of_the_mean_size": 7.7, "mean_absolute_difference_in_changes_between_members_as_percent_of_their_mean_size": 10.2}, "optB88-vdW against rev-vdW-DF2": {"on_each_member's_sign": {"agree": 4, "disagree": 0}, "on_each_pair's_order": {"agree": 5, "disagree": 0, "too_close_to_tell": 1}, "mean_difference": -0.425, "mean_absolute_difference_as_percent_of_the_mean_size": 15.4, "mean_absolute_difference_in_changes_between_members_as_percent_of_their_mean_size": 52.1}, "BEEF-vdW against rev-vdW-DF2": {"on_each_member's_sign": {"agree": 4, "disagree": 0}, "on_each_pair's_order": {"agree": 5, "disagree": 0, "too_close_to_tell": 1}, "mean_difference": 0.505, "mean_absolute_difference_as_percent_of_the_mean_size": 18.3, "mean_absolute_difference_in_changes_between_members_as_percent_of_their_mean_size": 22.4}}}, {"quantity": "the change of work function, in eV", "methods_and_checks": ["Plane-wave PAW DFT in VASP 6.6.1, at 0 K with no vibrations. rev-vdW-DF2 relaxed the structures, and r²SCAN+rVV10, optB88-vdW and BEEF-vdW are single points on those. These calculations missed our marks against measured monolayers, as their changes of work function are off by 69 to 87%, mostly too negative, and their energies are unchecked. A second, harder search of 55 random layers found a packing over 0.1 eV lower for 3 of them, by up to 0.3 eV (16%). It moved their changes of work function, which depend strongly on the packing, by about 0.14 eV (12%) on average, and by up to 1.6 eV."], "members": [{"member": "R = phenyl", "note": "Protons moved as it relaxed. In each cell the molecules have given 2 to the face, where by the equation they give none. The values are of the relaxed structure.", "rev-vdW-DF2": -0.77, "r²SCAN+rVV10": -0.72, "optB88-vdW": -0.76, "BEEF-vdW": -0.62}, {"member": "R = octyl", "note": "Protons moved as it relaxed. In each cell the molecules have given 1 to the face, where by the equation they give none. The values are of the relaxed structure.", "rev-vdW-DF2": -1.58, "r²SCAN+rVV10": -1.54, "optB88-vdW": -1.57, "BEEF-vdW": -1.5}, {"member": "R = dodecyl", "note": "Protons moved as it relaxed. In each cell the molecules have given 1 to the face, where by the equation they give none. The values are of the relaxed structure.", "rev-vdW-DF2": -1.83, "r²SCAN+rVV10": -1.8, "optB88-vdW": -1.83, "BEEF-vdW": -1.75}, {"member": "R = octadecyl", "note": "Protons moved as it relaxed. In each cell the molecules have given 1 to the face, where by the equation they give none. The values are of the relaxed structure.", "rev-vdW-DF2": -1.68, "r²SCAN+rVV10": -1.64, "optB88-vdW": -1.68, "BEEF-vdW": -1.59}], "agreement": {"margin": 0.3, "all methods": {"on_each_member's_sign": {"agree": 4, "disagree": 0}, "on_each_pair's_order": {"agree": 3, "disagree": 0, "too_close_to_tell": 3}}, "r²SCAN+rVV10 against rev-vdW-DF2": {"on_each_member's_sign": {"agree": 4, "disagree": 0}, "on_each_pair's_order": {"agree": 3, "disagree": 0, "too_close_to_tell": 3}, "mean_difference": 0.04, "mean_absolute_difference_as_percent_of_the_mean_size": 2.7, "mean_absolute_difference_in_changes_between_members_as_percent_of_their_mean_size": 1.8}, "optB88-vdW against rev-vdW-DF2": {"on_each_member's_sign": {"agree": 4, "disagree": 0}, "on_each_pair's_order": {"agree": 3, "disagree": 0, "too_close_to_tell": 3}, "mean_difference": 0.005, "mean_absolute_difference_as_percent_of_the_mean_size": 0.3, "mean_absolute_difference_in_changes_between_members_as_percent_of_their_mean_size": 1.2}, "BEEF-vdW against rev-vdW-DF2": {"on_each_member's_sign": {"agree": 4, "disagree": 0}, "on_each_pair's_order": {"agree": 3, "disagree": 0, "too_close_to_tell": 3}, "mean_difference": 0.1, "mean_absolute_difference_as_percent_of_the_mean_size": 6.8, "mean_absolute_difference_in_changes_between_members_as_percent_of_their_mean_size": 6.7}}}]}